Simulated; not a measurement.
{"formula": "La6NiGe2S14", "space_group": "P3", "property": "surface energy and band edges", "of": {"face": "(0 0 0 1)", "terminations": ["S, with 3 La at 1.25 Å beneath it as cut", "Ge, with 3 S at 0.86 Å beneath it as cut"]}, "method": {"name": "r²SCAN on a slab, with HSE06 for the band edges that are marked so", "program": "dft"}, "notes": ["The cut isn't flat, but goes round some atoms.", "The cut breaks 9.7 La–S (3.08 to 3.30 Å) and 2.2 Ge–S (2.18 Å) bonds per nm², for the two new faces together.", "The slab's two sides differ, so its energy and stress are their means, and any pair of numbers is in the order of the terminations.", "The slab is bare and stoichiometric. A learned potential (PET-OMat) chose its cut and starting positions, from which r²SCAN relaxed it, with its middle held.", "The remaining notes are on the crystal's structure and ground state.", "r²SCAN can choose the wrong magnetic order, or give one to a crystal that really has none."], "caution": "Some of these results are doubtful; see the notes after them.", "structure": {"cell": {"a": 10.337, "c": 5.851}, "sites": [["La", "3d", 0.1253, 0.3553, 0], ["La", "3d", 0.3545, 0.2277, 0.5008], ["Ni", "1a", 0, 0, 0.2329], ["Ge", "1b", "1/3", "2/3", 0.5802], ["Ge", "1c", "2/3", "1/3", 0.0862], ["S", "1b", "1/3", "2/3", 0.2082], ["S", "1c", "2/3", "1/3", 0.7137], ["S", "3d", 0.0857, 0.2374, 0.4669], ["S", "3d", 0.1074, 0.5869, 0.7278], ["S", "3d", 0.2378, 0.155, 0.0029], ["S", "3d", 0.5226, 0.1071, 0.2328]], "relaxed_in": "r²SCAN", "starting_structure": "a guess, made by putting other elements into another crystal's structure, and relaxing or resizing it with learned potentials", "slab": {"atoms": 69, "thickness_A": 17.6, "surface_cell": {"a": 10.34, "b": 10.34, "gamma": 120.0}}}, "values": {"mean_surface_energy_J_per_m2": null, "ionisation_energy_eV": null, "electron_affinity_eV": null}, "ground_state": {"method": "r²SCAN", "program": "dft", "energy_above_hull_meV_per_atom": 0, "magnetic_order": "ferromagnetic", "kind_of_order_is_decided_in_this_method": false}, "notes_on_the_results": {"notes": ["The slab, or the cell that it's set against, may not have kept the crystal's state of spins and orbitals, since the slab has under a quarter of that cell's gap. So its figures are unreliable, and none is given as a value.", "The remaining notes are on the crystal's structure and ground state.", "The magnetic order is undecided, since the lowest states are too close to rank with confidence.", "The gap depends on the order: in r²SCAN and on the same k-points, another state, with opposed spins and no net moment, has a gap that is 0.11 eV wider.", "Without a U, the gap in r²SCAN of a compound with moments on an open d shell can be several times too narrow."], "on_the_method": {"known_error": "None applies, since it gives no value."}}, "run_times": {"this_property": ["The learned potential PET-OMat, first guess at the structure, which DFT may not use (23 atoms): 9 s on 4 vCPUs (Intel Xeon).", "The learned potential PET-OMat, screening and relaxations of candidate slabs, 5 runs: from 83 s (at most 96 atoms, 1 face) to 4.6 min (at most 96 atoms, 12 faces) on 16 vCPUs, summing to 12 min.", "r²SCAN single point, 21 runs (spin-polarised): from 38 s (46 atoms, 4 k-points, cell with vacuum) to 12 min (46 atoms, 240 k-points) on 16 vCPUs (Intel Xeon), summing to 81 min.", "r²SCAN single point, 4 runs (23 atoms, spin-polarised): from 44 s to 90 s (both of those: 20 k-points) on 4 vCPUs (Intel Xeon), summing to 5.0 min.", "r²SCAN single point, 4 runs (30 k-points, spin-polarised, cell with vacuum): from 14 min (115 atoms) to 33 min (138 atoms) on 32 vCPUs (Intel Xeon), summing to 82 min.", "r²SCAN relaxation in a fixed cell, 5 runs (spin-polarised, cell with vacuum): from 74 s (46 atoms, 6 k-points, 5 steps) to 7.1 min (69 atoms, 16 k-points, 9 steps) on 16 vCPUs (Intel Xeon), summing to 17 min.", "r²SCAN single point with band energies (69 atoms, 8 k-points, bands at 22 k-points, spin-polarised, cell with vacuum): 10 min on 16 vCPUs (Intel Xeon).", "r²SCAN single point with band energies (23 atoms, 16 k-points, bands at 1 k-point, spin-polarised): 26 s on 4 vCPUs (Intel Xeon).", "HSE06 single point (23 atoms, 16 k-points, spin-polarised): 57 s on 16 vCPUs (AMD EPYC).", "HSE06 single point, 2 runs (46 atoms, spin-polarised, cell with vacuum): 4.9 min (6 k-points) and 7.3 min (4 k-points) on 16 vCPUs (Intel Xeon).", "Together these used 80 vCPU-hours.", "These runs were for 8 cuts of its faces together."]}}